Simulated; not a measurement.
{"material": "R-3m MgCN₂(01-12) on R-3 NiTiO₃(10-11)", "family": "junctions of semiconductors and insulators", "design": {"substrate": "NiTiO3", "film": "MgCN2", "fit": 1}, "method": "One abrupt interface between two stoichiometric slabs in vacuum, at 0 K, with the film strained to the substrate. Indices are on the axes of each space group's standard setting. Each crystal was relaxed beforehand in r²SCAN+rVV10 in VASP. The learned potential PET-MAD ranked its faces and endings, and with D3 chose the arrangement, and but for magnetic metals and some other magnets set the film's thinning and inner displacements and each slab's far face, which DFT holds as they are. r²SCAN+rVV10 in our DFT code (PAW, 480 eV, dipole correction) relaxed up to 6 Å on each side of the interface, and the same atoms of each slab alone, for up to three pairs of endings. The values are those of the pair with the highest work of separation less the cost of its two cuts, which is the potential's less what the bare slabs gain in DFT. Band edges are those of the unstrained bulk crystals in HSE06, plus any spin–orbit shift from r²SCAN in VASP, lined up by the atoms' potentials in each slab's middle, and followed to the interface along any field there.", "check_against_measurements": {"summary": "The valence offsets were compared with published measurements on 103 pairs, whatever face was measured, and the conduction offsets on 40, many of them derived from measured gaps. They were 0.91 and 0.93 eV off (root mean square). Half of the valence offsets were within 0.38 eV, but 19 missed by over 1 eV, and the worst by 3.9 eV. Sorted afterwards, those with a face that is said to be made neutral by a partly filled plane, or with a warning of a field, did no better than predicting no change, and those with a gap of over 6 eV were about 1.2 eV off. The work and the dipole are unchecked. About a fifth of the library was added after this comparison: most of its magnets, ordered alloys and semimetals, every crystal of over 24 atoms, and those with Pr, Nd or a noble gas.", "properties": {"valence offset": {"bar": "missed, with a mean error in a change of 0.92 eV, against a bar of 0.35 and 1.76 for predicting no change", "least_change_taken_as_resolved": "0.95 eV"}, "conduction offset": {"bar": "missed, with a mean error in a change of 0.70 eV, against a bar of 0.35 and 1.42 for predicting no change", "least_change_taken_as_resolved": "0.95 eV"}}}, "known_limit": "Our DFT code often warns that a k-mesh, which is shifted off Γ, lacks the crystal's symmetry. For 107 bulk crystals with that warning, the HSE06 gaps were within 0.1 eV of VASP's. Its effect on the slabs is untested.", "warnings": ["HSE06 can miss a magnet's gap by over 1 eV. It makes those of iron(III)'s and chromium(III)'s oxides too wide, and those of manganese(II)'s compounds too narrow.", "Nothing tests how far the two crystals would react in time, or whether this interface could be grown. Other faces, endings or oxygen contents can give very different values."], "substrate": {"formula": "NiTiO3", "space_group": "R-3", "lattice_lengths_A": [5.018, 5.018, 13.658], "face": "(10-11)", "cells_in_the_ending": 1, "outer_planes_before_relaxing": "O₂, Ni₂ at 0.4 Å, O₂ at 0.8 Å, Ti₂ at 1.2 Å", "on_the_relaxed_bare_face": "each element's outermost atom lies at a depth of 0.0 Å for O, 0.5 Å for Ni and 1.2 Å for Ti", "hse06_gap_eV": 4.17, "r2scan_rvv10_gap_without_spin_orbit_coupling_eV": 2.34, "spin_orbit_coupling_included": false, "bare_ionisation_energy_eV": 7.37, "bare_electron_affinity_eV": 3.2}, "film": {"formula": "MgCN2", "space_group": "R-3m", "lattice_lengths_A": [3.243, 3.243, 14.116], "face": "(01-12)", "cells_in_the_ending": 1, "outer_planes_before_relaxing": "N, MgC at 0.5 Å, N at 0.9 Å, N at 2.6 Å", "on_the_relaxed_bare_face": "each element's outermost atom lies at a depth of 0.0 Å for N, 0.4 Å for C and 0.5 Å for Mg", "note": "The lattice lengths are the unstrained crystal's, and the bare levels the strained film's.", "hse06_gap_eV": 5.03, "r2scan_rvv10_gap_without_spin_orbit_coupling_eV": 4.21, "spin_orbit_coupling_included": false, "bare_ionisation_energy_eV": 6.22, "bare_electron_affinity_eV": 1.19}, "fit": "3 cells of MgCN₂(01-12) on 1 of NiTiO₃(10-11), with [01-1-1] along [1-210], in 48.0 Å² and 184 atoms; the film is strained by −0.9% and −1.8% in the plane and +1.9% along its normal", "values": {"valence_offset_eV": 0.19, "conduction_offset_eV": 1.05, "work_of_separation_J_per_m2": 0.93, "shortest_distance_across_A": 2.04, "interface_dipole_eV": -0.96, "alignment": "staggered (type II), with the lower conduction edge in NiTiO₃ and the higher valence edge in MgCN₂"}, "standard_errors": {}, "definitions": {"valence_offset_eV": "The film's valence edge less the substrate's.", "conduction_offset_eV": "The film's conduction edge less the substrate's.", "work_of_separation_J_per_m2": "The energy to part the interface into two relaxed slabs, with the film still strained.", "shortest_distance_across_A": "The shortest distance between an atom of the substrate and one of the film.", "interface_dipole_eV": "How far joining raises the film's levels against the substrate's, from where a common vacuum level puts them."}, "search": ["the learned potential PET-MAD, with D3's dispersion, relaxed 32 placings, and has a work of separation of 1.04 J/m² for this one", "NiTiO₃ ends, before relaxing and in one cell of its face, in O₂, Ni₂ at 0.4 Å, O₂ at 0.8 Å, Ti₂ at 1.2 Å", "MgCN₂ ends, before relaxing and in one cell of its face, in N, MgC at 0.5 Å, N at 0.9 Å, N at 2.6 Å", "the potential has no spin, and was given Mg in place of Ni"], "other_endings": [], "bonding": "shortest distance across 2.04 Å (N–Ni, the film's atom first); contacts within 1.17 times their covalent radii and 0.7 Å of both atoms' shortest: N–Ni 4.2 per nm² at 2.04–2.17 Å, Mg–O 4.2 per nm² at 2.05–2.13 Å", "magnetism": ["bulk NiTiO₃ is antiferromagnetic, with 1.6 µB on Ni, which came lowest from 8 collinear starts in VASP's r²SCAN before it was relaxed, by 3 meV for each magnetic atom; longer and non-collinear orders weren't tried, and the real crystal's may differ", "in our DFT code's spheres, which differ from VASP's, its magnetic atoms nearest the interface have 1.6 µB on Ni, against 1.5 µB on Ni at the bare face; inside the slab they have 1.6 µB on Ni", "NiTiO₃'s cells are counted as magnetic ones, and its slab's moments needn't cancel", "with spins started as in the bulk, the joined cell has 0.0 µB, and its parts 0.0"], "moments_of_the_structures_atoms_bohr_magnetons": [-0.05, 0.05, 1.55, -1.55, -0.03, 0.03, -0.02, 0.02, -0.1, 0.1, -0.1, 0.1, -0.03, 0.03, -0.07, 0.07, 1.63, -1.63, -0.07, 0.07, -0.08, 0.08, 1.62, -1.62, -0.07, 0.07, -0.04, 0.04, -0.07, 0.07, -0.07, 0.07, -0.04, 0.04, -0.07, 0.07, 1.62, -1.62, -0.07, 0.07, -0.07, 0.07, 1.62, -1.62, -0.07, 0.07, -0.04, 0.04, -0.07, 0.07, -0.07, 0.07, -0.04, 0.04, -0.07, 0.07, 1.62, -1.62, -0.07, 0.07, -0.07, 0.07, 1.61, -1.61, -0.07, 0.07, -0.04, 0.04, -0.07, 0.07, -0.07, 0.07, -0.04, 0.05, -0.07, 0.07, 1.61, -1.62, -0.08, 0.07, -0.07, 0.07, 1.63, -1.62, -0.07, 0.07, -0.04, 0.03, -0.06, 0.09, -0.1, 0.08, -0.03, 0.03, -0.03, 0.03, 1.6, -1.56, -0.05, 0.05, 0.0, -0.0, -0.0, 0.0, 0.0, 0.0, -0.0, -0.0, -0.0, -0.0, -0.0, 0.0, -0.0, 0.0, -0.0, -0.0, 0.0, -0.0, -0.0, -0.0, -0.0, 0.0, -0.0, 0.0, 0.0, 0.0, 0.0, 0.01, 0.0, 0.0, -0.0, 0.0, -0.0, -0.0, 0.0, -0.0, 0.0, -0.0, -0.0, 0.0, -0.0, 0.0, 0.0, 0.0, 0.0, -0.0, -0.0, 0.0, 0.0, -0.0, -0.0, 0.0, -0.02, 0.0, 0.0, -0.01, -0.0, 0.0, 0.0, 0.0, -0.0, 0.0, -0.0, 0.0, 0.0, -0.0, 0.0, -0.0, 0.0, 0.0, 0.0, -0.0, -0.0, -0.0, -0.0, -0.0, -0.0, 0.0, -0.0, -0.0, 0.0, 0.0, 0.0, 0.01], "structure": {"cell_A": [[5.018, 0.0, 0.0], [0.0, 9.555, 0.0], [0.0, 0.0, 51.84]], "symbols": "O O Ni Ni O O Ti Ti O O O O Ti Ti O O Ni Ni O O O O Ni Ni O O Ti Ti O O O O Ti Ti O O Ni Ni O O O O Ni Ni O O Ti Ti O O O O Ti Ti O O Ni Ni O O O O Ni Ni O O Ti Ti O O O O Ti Ti O O Ni Ni O O O O Ni Ni O O Ti Ti O O O O Ti Ti O O Ni Ni O O N Mg C N N Mg C N N Mg C N N Mg C N N Mg C N N Mg C N N Mg C N N Mg C N N Mg C N N Mg C N N Mg C N N Mg C N N Mg C N N Mg C N N Mg C N N Mg C N N Mg C N N Mg C N N Mg C N N Mg C N N Mg C N", "substrate_atoms": 100, "positions_from_the_learned_potential_A": [[4.3, 8.55, 6.56], [1.79, 3.77, 6.56], [0.1, 2.92, 7.05], [2.6, 7.7, 7.05], [1.17, 6.28, 7.47], [3.68, 1.5, 7.47], [4.94, 0.02, 7.82], [2.43, 4.79, 7.82], [1.71, 9.02, 8.13], [4.22, 4.24, 8.13], [3.42, 6.62, 8.5], [0.91, 1.85, 8.5], [0.05, 5.93, 8.92], [2.56, 1.15, 8.92], [4.03, 9.26, 9.36], [1.52, 4.48, 9.36], [0.01, 3.15, 9.87], [2.52, 7.93, 9.87], [0.72, 7.11, 10.21], [3.23, 2.33, 10.21], [1.82, 0.2, 10.7], [4.33, 4.98, 10.7], [2.53, 4.12, 11.08], [0.02, 8.9, 11.08], [3.49, 7.52, 11.6], [0.98, 2.74, 11.6], [2.51, 1.38, 11.95], [5.02, 6.16, 11.95], [4.2, 0.67, 12.33], [1.69, 5.44, 12.33], [0.82, 7.9, 12.77], [3.33, 3.12, 12.77], [2.51, 7.19, 13.14], [0.0, 2.41, 13.14], [1.54, 1.05, 13.52], [4.05, 5.82, 13.52], [2.51, 4.51, 14.0], [5.02, 9.28, 14.0], [3.23, 8.41, 14.36], [0.72, 3.63, 14.36], [4.3, 1.48, 14.87], [1.79, 6.25, 14.87], [0.0, 5.38, 15.24], [2.51, 0.6, 15.24], [0.97, 8.84, 15.72], [3.48, 4.06, 15.72], [5.02, 2.7, 16.09], [2.51, 7.48, 16.09], [1.69, 1.98, 16.47], [4.2, 6.76, 16.47], [3.33, 9.22, 16.91], [0.82, 4.44, 16.91], [0.0, 8.5, 17.28], [2.51, 3.73, 17.28], [4.05, 2.36, 17.66], [1.54, 7.14, 17.66], [5.02, 5.82, 18.14], [2.51, 1.05, 18.14], [0.72, 0.17, 18.51], [3.23, 4.95, 18.51], [1.79, 2.79, 19.01], [4.3, 7.57, 19.01], [2.51, 6.7, 19.38], [0.0, 1.92, 19.38], [3.48, 0.6, 19.86], [0.97, 5.38, 19.86], [2.51, 4.02, 20.23], [5.02, 8.79, 20.23], [4.2, 3.3, 20.61], [1.69, 8.08, 20.61], [0.82, 0.98, 21.05], [3.33, 5.76, 21.05], [2.51, 0.27, 21.43], [0.0, 5.06, 21.44], [1.53, 3.7, 21.79], [4.06, 8.46, 21.79], [2.48, 7.1, 22.29], [5.0, 2.32, 22.29], [3.22, 1.46, 22.65], [0.68, 6.23, 22.69], [4.29, 4.11, 23.17], [1.81, 8.87, 23.13], [0.0, 8.06, 23.56], [2.49, 3.28, 23.53], [1.0, 1.94, 23.99], [3.44, 6.74, 24.04], [4.93, 5.28, 24.48], [2.52, 0.49, 24.42], [1.56, 4.58, 24.95], [4.14, 9.32, 24.95], [3.36, 2.18, 25.21], [0.72, 6.97, 25.24], [0.1, 1.51, 25.51], [2.49, 6.4, 25.55], [3.82, 4.99, 25.92], [1.43, 0.08, 25.77], [4.87, 8.19, 26.54], [2.49, 3.46, 26.38], [0.81, 2.44, 26.83], [2.94, 7.5, 26.89], [4.26, 0.25, 45.28], [2.97, 1.85, 44.79], [0.39, 0.25, 44.91], [1.55, 0.25, 44.49], [3.24, 1.85, 42.67], [1.86, 0.25, 42.26], [4.37, 8.21, 42.2], [0.48, 8.21, 41.74], [2.31, 0.3, 40.1], [0.89, 8.17, 39.58], [3.41, 0.21, 39.58], [4.5, 0.11, 39.06], [1.28, 1.89, 37.44], [4.88, 0.2, 36.92], [2.38, 1.8, 36.92], [3.48, 8.07, 36.4], [0.25, 0.3, 34.78], [3.85, 8.17, 34.26], [1.35, 0.21, 34.26], [2.45, 0.11, 33.75], [4.26, 1.76, 32.04], [2.84, 0.16, 31.52], [0.36, 8.12, 31.54], [1.47, 8.1, 31.04], [3.03, 0.26, 29.24], [1.93, 8.01, 28.76], [4.16, 0.1, 28.78], [0.25, 9.48, 28.29], [4.26, 3.44, 45.28], [2.97, 5.03, 44.79], [0.39, 3.44, 44.91], [1.55, 3.44, 44.49], [3.24, 5.03, 42.67], [1.86, 3.44, 42.26], [4.37, 1.84, 42.2], [0.48, 1.84, 41.74], [2.31, 3.49, 40.1], [0.89, 1.8, 39.58], [3.41, 3.39, 39.58], [4.5, 3.29, 39.06], [1.28, 5.08, 37.44], [4.88, 3.39, 36.92], [2.38, 4.98, 36.92], [3.48, 1.7, 36.4], [0.25, 3.49, 34.78], [3.85, 1.8, 34.26], [1.35, 3.39, 34.26], [2.45, 3.29, 33.75], [4.28, 4.92, 32.13], [2.86, 3.31, 31.72], [0.37, 1.77, 31.56], [1.49, 1.77, 31.08], [2.76, 3.44, 28.44], [1.4, 1.79, 28.72], [3.94, 3.45, 28.83], [0.04, 3.45, 29.25], [4.26, 6.62, 45.28], [2.97, 8.22, 44.79], [0.39, 6.62, 44.91], [1.55, 6.62, 44.49], [3.24, 8.22, 42.67], [1.86, 6.62, 42.26], [4.37, 5.03, 42.2], [0.48, 5.02, 41.74], [2.31, 6.67, 40.1], [0.89, 4.98, 39.58], [3.41, 6.58, 39.58], [4.5, 6.48, 39.06], [1.28, 8.26, 37.44], [4.88, 6.57, 36.92], [2.38, 8.17, 36.92], [3.48, 4.89, 36.4], [0.25, 6.67, 34.78], [3.85, 4.98, 34.26], [1.35, 6.58, 34.26], [2.45, 6.48, 33.75], [4.26, 8.15, 32.04], [2.89, 6.55, 31.61], [0.4, 4.91, 31.69], [1.54, 4.91, 31.26], [3.25, 6.39, 29.47], [1.56, 4.95, 29.17], [4.35, 6.46, 28.93], [0.43, 6.54, 28.39]], "relaxed_positions_A": [[4.3, 8.55, 6.56], [1.79, 3.77, 6.56], [0.1, 2.92, 7.05], [2.6, 7.7, 7.05], [1.17, 6.28, 7.47], [3.68, 1.5, 7.47], [4.94, 0.02, 7.82], [2.43, 4.79, 7.82], [1.71, 9.02, 8.13], [4.22, 4.24, 8.13], [3.42, 6.62, 8.5], [0.91, 1.85, 8.5], [0.05, 5.93, 8.92], [2.56, 1.15, 8.92], [4.03, 9.26, 9.36], [1.52, 4.48, 9.36], [0.01, 3.15, 9.87], [2.52, 7.93, 9.87], [0.72, 7.11, 10.21], [3.23, 2.33, 10.21], [1.82, 0.2, 10.7], [4.33, 4.98, 10.7], [2.53, 4.12, 11.08], [0.02, 8.9, 11.08], [3.49, 7.52, 11.6], [0.98, 2.74, 11.6], [2.51, 1.38, 11.95], [5.02, 6.16, 11.95], [4.2, 0.67, 12.33], [1.69, 5.44, 12.33], [0.82, 7.9, 12.77], [3.33, 3.12, 12.77], [2.51, 7.19, 13.14], [0.0, 2.41, 13.14], [1.54, 1.05, 13.52], [4.05, 5.82, 13.52], [2.51, 4.51, 14.0], [5.02, 9.28, 14.0], [3.23, 8.41, 14.36], [0.72, 3.63, 14.36], [4.3, 1.48, 14.87], [1.79, 6.25, 14.87], [0.0, 5.38, 15.24], [2.51, 0.6, 15.24], [0.97, 8.84, 15.72], [3.48, 4.06, 15.72], [5.02, 2.7, 16.09], [2.51, 7.48, 16.09], [1.69, 1.98, 16.47], [4.2, 6.76, 16.47], [3.33, 9.22, 16.91], [0.82, 4.44, 16.91], [0.0, 8.5, 17.28], [2.51, 3.73, 17.28], [4.05, 2.36, 17.66], [1.54, 7.14, 17.66], [5.02, 5.82, 18.14], [2.51, 1.05, 18.14], [0.72, 0.17, 18.51], [3.23, 4.95, 18.51], [1.79, 2.79, 19.01], [4.3, 7.57, 19.01], [2.51, 6.7, 19.38], [0.0, 1.92, 19.38], [3.48, 0.6, 19.86], [0.97, 5.38, 19.86], [2.51, 4.02, 20.23], [5.02, 8.79, 20.23], [4.2, 3.3, 20.61], [1.69, 8.08, 20.61], [0.82, 0.98, 21.05], [3.33, 5.76, 21.05], [2.51, 0.27, 21.43], [0.0, 5.06, 21.44], [1.54, 3.69, 21.81], [4.06, 8.46, 21.8], [2.49, 7.15, 22.26], [5.01, 2.38, 22.26], [3.25, 1.46, 22.66], [0.7, 6.24, 22.69], [4.26, 4.11, 23.16], [1.78, 8.87, 23.14], [-0.01, 7.99, 23.55], [2.51, 3.2, 23.54], [0.99, 1.92, 23.96], [3.43, 6.74, 24.0], [4.94, 5.27, 24.47], [2.52, 0.48, 24.42], [1.58, 4.57, 24.89], [4.17, 9.32, 24.91], [3.34, 2.21, 25.22], [0.71, 6.98, 25.25], [0.1, 1.52, 25.49], [2.52, 6.41, 25.54], [3.82, 4.99, 25.92], [1.45, 0.08, 25.8], [4.88, 8.26, 26.48], [2.46, 3.53, 26.38], [0.84, 2.46, 26.8], [3.0, 7.54, 26.86], [4.27, 0.25, 45.25], [2.98, 1.85, 44.76], [0.4, 0.25, 44.88], [1.57, 0.25, 44.46], [3.26, 1.85, 42.64], [1.87, 0.25, 42.23], [4.38, 8.21, 42.17], [0.49, 8.21, 41.71], [2.32, 0.3, 40.07], [0.91, 8.17, 39.55], [3.42, 0.2, 39.55], [4.52, 0.11, 39.03], [1.29, 1.89, 37.41], [4.9, 0.2, 36.89], [2.39, 1.8, 36.89], [3.49, 8.07, 36.37], [0.26, 0.3, 34.75], [3.87, 8.17, 34.23], [1.36, 0.2, 34.23], [2.46, 0.11, 33.71], [4.26, 1.75, 32.02], [2.84, 0.15, 31.48], [0.37, 8.12, 31.52], [1.48, 8.09, 31.02], [3.0, 0.26, 29.22], [1.94, 8.02, 28.65], [4.11, 0.11, 28.74], [0.2, 9.5, 28.24], [4.27, 3.44, 45.25], [2.98, 5.03, 44.76], [0.4, 3.44, 44.88], [1.57, 3.44, 44.46], [3.26, 5.03, 42.64], [1.87, 3.44, 42.23], [4.38, 1.84, 42.17], [0.49, 1.84, 41.71], [2.32, 3.49, 40.07], [0.91, 1.8, 39.55], [3.42, 3.39, 39.55], [4.52, 3.29, 39.03], [1.29, 5.08, 37.41], [4.9, 3.39, 36.89], [2.39, 4.98, 36.89], [3.49, 1.7, 36.37], [0.26, 3.49, 34.75], [3.87, 1.8, 34.23], [1.36, 3.39, 34.23], [2.46, 3.29, 33.71], [4.29, 4.91, 32.1], [2.87, 3.31, 31.68], [0.38, 1.77, 31.55], [1.5, 1.77, 31.06], [2.78, 3.41, 28.38], [1.4, 1.78, 28.65], [3.96, 3.44, 28.79], [0.06, 3.45, 29.22], [4.27, 6.62, 45.25], [2.98, 8.22, 44.76], [0.4, 6.62, 44.88], [1.57, 6.62, 44.46], [3.26, 8.22, 42.64], [1.87, 6.62, 42.23], [4.38, 5.03, 42.17], [0.49, 5.02, 41.71], [2.32, 6.67, 40.07], [0.91, 4.98, 39.55], [3.42, 6.57, 39.55], [4.52, 6.48, 39.03], [1.29, 8.26, 37.41], [4.9, 6.57, 36.89], [2.39, 8.17, 36.89], [3.49, 4.88, 36.37], [0.26, 6.67, 34.75], [3.87, 4.98, 34.23], [1.36, 6.57, 34.23], [2.46, 6.48, 33.71], [4.27, 8.15, 32.03], [2.9, 6.55, 31.56], [0.41, 4.91, 31.66], [1.55, 4.91, 31.21], [3.27, 6.39, 29.43], [1.57, 4.95, 29.11], [4.36, 6.46, 28.89], [0.45, 6.54, 28.36]], "largest_force_eV_per_A": 0.045}, "run_times": ["structure search with the learned potential PET-MAD and D3 (184 atoms): 525 s on 16 vCPUs (AMD EPYC).", "r²SCAN+rVV10 potentials and edges of a bulk crystal in our DFT code, 2 runs (4 to 20 atoms): 4 to 50 s each on 16 vCPUs (AMD EPYC, Intel Xeon).", "HSE06 band edges of a bulk crystal in our DFT code (20 atoms): 26 s on 60 vCPUs (Intel Xeon).", "HSE06 band edges of a bulk crystal in our DFT code (4 atoms): 6 s on 16 vCPUs (AMD EPYC).", "r²SCAN+rVV10 relaxation of a slab in our DFT code, 3 runs (84 to 184 atoms): 67 to 1,562 s each on 16 vCPUs (Intel Xeon).", "r²SCAN+rVV10 single point of a slab in our DFT code, 3 runs (84 to 184 atoms): 31 to 360 s each on 16 vCPUs (Intel Xeon)."]}